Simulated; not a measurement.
{"series": "Ordered monolayers: R = dodecyl; bare Ni(111); 3.85 molecules per nm²", "what_changes": "the head", "about": "These values are gathered from the members' own records, and the series may have further members that aren't given here. A pair of members is compared in the methods that have both. The methods disagree on it if two put it in opposite orders, each by more than any stated margin, and it's otherwise too close to tell if one is within that margin. Signs are counted likewise. A percentage is null where the mean size is within the margin. Agreement between methods doesn't show that they're right.", "quantities": [{"quantity": "the energy of the equation, per molecule, in eV", "methods_and_checks": ["Plane-wave PAW DFT in VASP 6.6.1, at 0 K with no vibrations. rev-vdW-DF2 relaxed the structures, and r²SCAN+rVV10, optB88-vdW and BEEF-vdW are single points on those. These calculations missed our marks against measured monolayers, as their changes of work function are off by 69 to 87%, mostly too negative, and their energies are unchecked. A second, harder search of 55 random layers found a packing over 0.1 eV lower for 3 of them, by up to 0.3 eV (16%). It moved their changes of work function, which depend strongly on the packing, by about 0.14 eV (12%) on average, and by up to 1.6 eV."], "members": [{"member": "R–COOH → RCOO* + ½ H₂", "rev-vdW-DF2": -1.8, "r²SCAN+rVV10": -2.14, "optB88-vdW": -2.31, "BEEF-vdW": -1.37}, {"member": "R–C≡CH → RCC* + ½ H₂", "rev-vdW-DF2": -2.82, "r²SCAN+rVV10": -2.84, "optB88-vdW": -3.09, "BEEF-vdW": -2.07}, {"member": "R–NH₂ → RNH₂*", "rev-vdW-DF2": -1.76, "r²SCAN+rVV10": -1.93, "optB88-vdW": -2.19, "BEEF-vdW": -0.97}, {"member": "R–PO(OH)₂ → RPO₃* + H₂", "note": "This layer is overcrowded: in rev-vdW-DF2 that of 3.21 per nm², at -1.66 eV a molecule, is lower even per area.", "rev-vdW-DF2": -1.3, "r²SCAN+rVV10": -1.8, "optB88-vdW": -1.83, "BEEF-vdW": -0.74}, {"member": "R–PO(OH)₂ → RPO₃H* + ½ H₂", "rev-vdW-DF2": -2.31, "r²SCAN+rVV10": -2.74, "optB88-vdW": -2.85, "BEEF-vdW": -1.64}, {"member": "R–SH → RS* + ½ H₂", "rev-vdW-DF2": -2.6, "r²SCAN+rVV10": -2.75, "optB88-vdW": -2.92, "BEEF-vdW": -1.94}, {"member": "R–SO₃H → RSO₃* + ½ H₂", "rev-vdW-DF2": -1.9, "r²SCAN+rVV10": -2.37, "optB88-vdW": -2.47, "BEEF-vdW": -1.22}], "agreement": {"margin": 0.1, "all methods": {"on_each_member's_sign": {"agree": 7, "disagree": 0}, "on_each_pair's_order": {"agree": 16, "disagree": 1, "too_close_to_tell": 4}}, "r²SCAN+rVV10 against rev-vdW-DF2": {"on_each_member's_sign": {"agree": 7, "disagree": 0}, "on_each_pair's_order": {"agree": 16, "disagree": 0, "too_close_to_tell": 5}, "mean_difference": -0.297, "mean_absolute_difference_as_percent_of_the_mean_size": 14.4, "mean_absolute_difference_in_changes_between_members_as_percent_of_their_mean_size": 34.7}, "optB88-vdW against rev-vdW-DF2": {"on_each_member's_sign": {"agree": 7, "disagree": 0}, "on_each_pair's_order": {"agree": 18, "disagree": 0, "too_close_to_tell": 3}, "mean_difference": -0.453, "mean_absolute_difference_as_percent_of_the_mean_size": 21.9, "mean_absolute_difference_in_changes_between_members_as_percent_of_their_mean_size": 21.3}, "BEEF-vdW against rev-vdW-DF2": {"on_each_member's_sign": {"agree": 7, "disagree": 0}, "on_each_pair's_order": {"agree": 19, "disagree": 0, "too_close_to_tell": 2}, "mean_difference": 0.649, "mean_absolute_difference_as_percent_of_the_mean_size": 31.3, "mean_absolute_difference_in_changes_between_members_as_percent_of_their_mean_size": 21.9}}}, {"quantity": "the change of work function, in eV", "methods_and_checks": ["Plane-wave PAW DFT in VASP 6.6.1, at 0 K with no vibrations. rev-vdW-DF2 relaxed the structures, and r²SCAN+rVV10, optB88-vdW and BEEF-vdW are single points on those. These calculations missed our marks against measured monolayers, as their changes of work function are off by 69 to 87%, mostly too negative, and their energies are unchecked. A second, harder search of 55 random layers found a packing over 0.1 eV lower for 3 of them, by up to 0.3 eV (16%). It moved their changes of work function, which depend strongly on the packing, by about 0.14 eV (12%) on average, and by up to 1.6 eV."], "members": [{"member": "R–COOH → RCOO* + ½ H₂", "rev-vdW-DF2": -1.33, "r²SCAN+rVV10": -1.24, "optB88-vdW": -1.28, "BEEF-vdW": -1.16}, {"member": "R–C≡CH → RCC* + ½ H₂", "rev-vdW-DF2": -1.41, "r²SCAN+rVV10": -1.24, "optB88-vdW": -1.37, "BEEF-vdW": -1.24}, {"member": "R–NH₂ → RNH₂*", "rev-vdW-DF2": -2.7, "r²SCAN+rVV10": -2.63, "optB88-vdW": -2.69, "BEEF-vdW": -2.63}, {"member": "R–PO(OH)₂ → RPO₃* + H₂", "note": "This layer is overcrowded: in rev-vdW-DF2 that of 3.21 per nm², at -1.66 eV a molecule, is lower even per area.", "rev-vdW-DF2": -0.72, "r²SCAN+rVV10": -0.34, "optB88-vdW": -0.64, "BEEF-vdW": -0.46}, {"member": "R–PO(OH)₂ → RPO₃H* + ½ H₂", "rev-vdW-DF2": -1.15, "r²SCAN+rVV10": -1.07, "optB88-vdW": -1.1, "BEEF-vdW": -0.98}, {"member": "R–SH → RS* + ½ H₂", "rev-vdW-DF2": -1.93, "r²SCAN+rVV10": -1.89, "optB88-vdW": -1.89, "BEEF-vdW": -1.76}, {"member": "R–SO₃H → RSO₃* + ½ H₂", "rev-vdW-DF2": -0.39, "r²SCAN+rVV10": -0.29, "optB88-vdW": -0.35, "BEEF-vdW": -0.22}], "agreement": {"margin": 0.3, "all methods": {"on_each_member's_sign": {"agree": 6, "disagree": 0, "too_close_to_tell": 1}, "on_each_pair's_order": {"agree": 17, "disagree": 0, "too_close_to_tell": 4}}, "r²SCAN+rVV10 against rev-vdW-DF2": {"on_each_member's_sign": {"agree": 6, "disagree": 0, "too_close_to_tell": 1}, "on_each_pair's_order": {"agree": 17, "disagree": 0, "too_close_to_tell": 4}, "mean_difference": 0.133, "mean_absolute_difference_as_percent_of_the_mean_size": 9.7, "mean_absolute_difference_in_changes_between_members_as_percent_of_their_mean_size": 12.9}, "optB88-vdW against rev-vdW-DF2": {"on_each_member's_sign": {"agree": 7, "disagree": 0}, "on_each_pair's_order": {"agree": 17, "disagree": 0, "too_close_to_tell": 4}, "mean_difference": 0.0443, "mean_absolute_difference_as_percent_of_the_mean_size": 3.2, "mean_absolute_difference_in_changes_between_members_as_percent_of_their_mean_size": 2.5}, "BEEF-vdW against rev-vdW-DF2": {"on_each_member's_sign": {"agree": 6, "disagree": 0, "too_close_to_tell": 1}, "on_each_pair's_order": {"agree": 17, "disagree": 0, "too_close_to_tell": 4}, "mean_difference": 0.169, "mean_absolute_difference_as_percent_of_the_mean_size": 12.3, "mean_absolute_difference_in_changes_between_members_as_percent_of_their_mean_size": 5.9}}}]}